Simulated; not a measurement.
{"material": "I4₁md NbAs(001) on Ia-3 Sc₂O₃(100)", "family": "metals on semiconductors and insulators", "design": {"substrate": "Sc2O3", "film": "NbAs", "fit": 1}, "method": "One abrupt interface between two stoichiometric slabs in vacuum, at 0 K, with the film strained to the substrate. The bulk runs that line the slabs up are on that build too, but HSE06's edges are from an earlier one, and keep the places that they have there against the middle of r²SCAN+rVV10's gap. Indices are on the axes of each space group's standard setting. Each crystal was relaxed beforehand in r²SCAN+rVV10 in VASP. The learned potential PET-MAD ranked its faces and endings, and with D3 chose the arrangement, and but for magnetic metals and some other magnets set the film's thinning and inner displacements and each slab's far face, which DFT holds as they are. On earlier builds of our DFT code (PAW, 480 eV, dipole correction), r²SCAN+rVV10 first relaxed up to 6 Å on each side of the interface, and the same atoms of each slab alone, for up to three pairs of endings. The reported pair is the one that then had the highest work of separation less the cost of its two cuts, which is the potential's less what the bare slabs gain in DFT. The (001) of NbAs is cut with its metal outermost. Wherever its bare slab's outer plane isn't yet wholly of As, the method starts that slab again with its outer bilayer slid and turned over, so that each Nb lies over an atom of As in the next bilayer, and each As over one of Nb. The film is then joined to the substrate again. PET-MAD, with D3, tries 48 placings of the two relaxed slabs as rigid bodies, and r²SCAN+rVV10 relaxes the best. That cell ends 0.75 J/m² below the first, so it's reported, and its positions from the learned potential are that placing's. In the reported joined cell, NbAs's outer plane is wholly of As. The other bare slab is the search's own, and may not be its lowest. Band edges are those of the unstrained bulk crystals in HSE06, plus any spin–orbit shift, lined up by the atoms' potentials in each slab's middle, and followed to the interface along any field there.", "check_against_measurements": {"summary": "The barriers were compared with published measurements on 249 pairs, whatever face was measured and with a pair's two barriers related by its measured gap, and were 0.45 eV off for electrons and 0.53 for holes (root mean square), with the largest misses on wide gaps. Their differences between two substrates under one metal beat predicting none, though for electrons only narrowly without the gaps of over 5 eV, but those between two metals on one substrate didn't: they were 0.44 eV off against 0.38, though 70% of those measured at 0.2 eV or more had the right sign. The works were compared with those of 62 pairs, mostly from liquid drops on ceramics or glass and then raised by 28% (the median by which the solid metals' calculated surface energies exceed their liquids' measured surface tensions), and were 0.76 J/m² too high on average, most of all on nitrides, SiC and diamond, and their differences were worse than predicting none (1.04 against 0.54 J/m²). The dipole is unchecked. Where two metals' barriers were calculated to differ by 0.65 eV or more, the measured difference was typically a third of that, so a ranking of metals is the calculation's, and may not hold in real contacts. The 25 electron barriers that were calculated at 0.6 eV or less, with 1.5 eV or more for holes, were 0.5 eV too low on average. About a fifth of the library was added after this comparison: most of its magnets, ordered alloys and semimetals, every crystal of over 24 atoms, and those with Pr, Nd or a noble gas. Eleven electron barriers with those metals, seven of them Cr's, were then 0.77 eV off, or 0.43 without Cr on BN, which was 2.2 eV too low. Three more were stopped unfinished.", "properties": {"electron barrier": {"bar": "missed, with an error in a change of substrate of 0.63 eV, against a bar of 0.40 and 1.31 for predicting no change", "least_change_taken_as_resolved": "0.65 eV"}, "hole barrier": {"bar": "missed, with an error in a change of substrate of 0.80 eV, against a bar of 0.40 and 1.71 for predicting no change", "least_change_taken_as_resolved": "0.8 eV"}}, "failed": {"a barrier's change between two metals on one substrate": "an error of 0.44 eV, against a bar of 0.40 and 0.38 for predicting no change", "work of separation": "an error in a change of 1.04 J/m², against a bar of 0.45 and 0.54 for predicting no change"}}, "known_limit": "Against measurements of liquid metals on crystals with a gap, this method's works of separation did worse than predicting no change. They are those of ideal, clean faces, and can be many times the measured ones, above all on diamond, SiC and nitrides.", "warnings": ["Only those faces of Sc₂O₃ that have small cells were tried, so it may have one of lower energy.", "Nothing tests how far the two crystals would react in time, or whether this interface could be grown. Other faces, endings or oxygen contents can give very different values."], "caution": "Some of these results are doubtful; see the notes after them.", "substrate": {"formula": "Sc2O3", "space_group": "Ia-3", "lattice_lengths_A": [9.841, 9.841, 9.841], "face": "(100)", "cells_in_the_ending": 1, "outer_planes_before_relaxing": "O, Sc₂ at 1.2 Å, Sc₂ at 1.5 Å, O₇ at 2.3 Å (the cut goes through a plane of O₈, and leaves it partly filled, with O)", "on_the_relaxed_bare_face": "each element's outermost atom lies at a depth of 0.0 Å for O and 1.2 Å for Sc", "hse06_gap_eV": 5.69, "r2scan_rvv10_gap_without_spin_orbit_coupling_eV": 4.41, "spin_orbit_coupling_included": false, "bare_ionisation_energy_eV": 6.2, "bare_electron_affinity_eV": 0.51}, "film": {"formula": "NbAs", "space_group": "I4_1md", "lattice_lengths_A": [3.454, 3.454, 11.718], "face": "(001)", "cells_in_the_ending": 1, "outer_planes_before_relaxing": "Nb, As at 1.0 Å, Nb at 2.9 Å", "on_the_relaxed_bare_face": "each element's outermost atom lies at a depth of 0.0 Å for As and 1.0 Å for Nb", "note": "The lattice lengths are the unstrained crystal's, and the bare levels the strained film's.", "bare_work_function_eV": 4.48}, "fit": "8 cells of NbAs(001) on 1 of Sc₂O₃(100), with [110] along [001], in 96.9 Å² and 224 atoms; the film is strained by +0.8% and +0.8% in the plane and −0.6% along its normal", "values": {"electron_barrier_eV": 3.55, "hole_barrier_eV": 2.13, "work_of_separation_J_per_m2": 0.91, "shortest_distance_across_A": 1.96, "interface_dipole_eV": 0.41}, "standard_errors": {}, "definitions": {"electron_barrier_eV": "The substrate's conduction edge less the Fermi level.", "hole_barrier_eV": "The Fermi level less the substrate's valence edge.", "work_of_separation_J_per_m2": "The energy to part the interface into two relaxed slabs, with the film still strained.", "shortest_distance_across_A": "The shortest distance between an atom of the substrate and one of the film.", "interface_dipole_eV": "How far joining raises the film's levels against the substrate's, from where a common vacuum level puts them."}, "search": ["the learned potential PET-MAD, with D3's dispersion, relaxed 32 placings of 2 pairs of endings, and has a work of separation of 2.29 J/m² for the first joined cell, against its own bare slabs", "Sc₂O₃ ends, before relaxing and in one cell of its face, in O, Sc₂ at 1.2 Å, Sc₂ at 1.5 Å, O₇ at 2.3 Å (the cut goes through a plane of O₈, and leaves it partly filled, with O)", "NbAs ends, before relaxing and in one cell of its face, in Nb, As at 1.0 Å, Nb at 2.9 Å"], "other_endings": ["ranked 0.13 J/m² behind, before the first pair was started again, was the pair with Sc₂O₃ ending in O₂, Sc₂ at 1.2 Å, Sc₂ at 1.5 Å, O₆ at 2.3 Å (the cut goes through a plane of O₈, and leaves it partly filled, with O₂)", "only the first pair of endings was started again, so the others' values aren't given"], "bonding": "shortest distance across 1.96 Å (Nb–O, the film's atom first); contacts within 1.17 times their covalent radii and 0.7 Å of both atoms' shortest: Nb–O 1.0 per nm² at 1.96 Å, As–Sc 7.2 per nm² at 2.90–3.14 Å", "structure": {"cell_A": [[9.841, 0.0, 0.0], [0.0, 9.841, 0.0], [0.0, 0.0, 46.08]], "symbols": "O Sc Sc Sc Sc O O O O O O O O O O O Sc Sc Sc Sc Sc Sc Sc Sc O O O O O O O O O O O O Sc Sc Sc Sc Sc Sc Sc Sc O O O O O O O O O O O O Sc Sc Sc Sc Sc Sc Sc Sc O O O O O O O O O O O O Sc Sc Sc Sc Sc Sc Sc Sc O O O O O O O O O O O O Sc Sc Sc Sc Sc Sc Sc Sc O O O O O O O O O O O O Sc Sc Sc Sc Sc Sc Sc Sc O O O O O O O O O O O O Sc Sc Sc Sc Sc Sc Sc Sc O O O O O O O O O O O Sc Sc Sc Sc O As Nb As Nb As Nb As Nb As Nb As Nb As Nb As Nb As Nb As Nb As Nb As Nb As Nb As Nb As Nb As Nb As Nb As Nb As Nb As Nb As Nb As Nb As Nb As Nb As Nb As Nb As Nb As Nb As Nb As Nb As Nb As Nb", "substrate_atoms": 160, "positions_from_the_learned_potential_A": [[8.39, 6.14, 6.93], [4.57, 7.18, 8.12], [9.37, 7.32, 8.1], [2.41, 0.12, 8.45], [7.64, 4.93, 8.31], [1.34, 8.16, 8.64], [8.88, 3.5, 9.0], [6.15, 6.56, 8.91], [3.66, 1.53, 8.94], [3.5, 5.94, 9.03], [8.45, 8.69, 9.09], [6.58, 0.97, 9.13], [6.22, 3.91, 9.39], [1.18, 1.06, 9.55], [8.75, 6.11, 9.59], [3.91, 8.7, 9.15], [7.35, 7.49, 10.4], [7.42, 2.4, 10.1], [2.57, 2.32, 10.43], [2.43, 7.29, 10.32], [5.1, 0.45, 10.14], [9.69, 4.53, 10.49], [9.76, 9.53, 10.38], [5.03, 5.15, 10.34], [8.8, 1.18, 11.31], [3.89, 3.72, 11.28], [5.93, 8.7, 11.28], [1.1, 6.07, 11.25], [3.43, 1.04, 11.64], [1.53, 8.73, 11.56], [6.45, 6.02, 11.63], [8.31, 3.84, 11.69], [3.75, 6.43, 11.7], [6.11, 1.56, 11.71], [8.65, 8.36, 11.79], [1.2, 3.4, 11.6], [2.49, 4.91, 12.43], [7.33, 0.06, 12.44], [9.48, 2.44, 12.79], [0.35, 7.39, 12.79], [5.26, 7.39, 12.77], [4.62, 2.43, 12.79], [7.37, 4.92, 13.15], [2.47, 9.83, 13.13], [6.09, 3.4, 13.84], [3.75, 8.32, 13.84], [1.17, 1.52, 13.84], [8.67, 6.44, 13.84], [6.44, 8.78, 13.95], [8.32, 1.07, 13.95], [3.4, 3.85, 13.95], [1.52, 5.99, 13.95], [1.07, 8.67, 14.3], [5.99, 6.09, 14.3], [3.85, 1.17, 14.3], [8.78, 3.75, 14.3], [2.46, 2.46, 15.24], [2.46, 7.38, 15.24], [7.38, 7.38, 15.24], [7.38, 2.46, 15.24], [0.0, 5.27, 15.24], [4.92, 9.49, 15.24], [4.92, 4.57, 15.24], [0.0, 0.35, 15.24], [3.85, 6.09, 16.18], [8.78, 8.67, 16.18], [1.07, 3.75, 16.18], [5.99, 1.17, 16.18], [8.32, 5.99, 16.53], [6.44, 3.85, 16.53], [1.52, 1.07, 16.53], [3.4, 8.78, 16.53], [8.67, 1.52, 16.63], [1.17, 6.44, 16.63], [3.75, 3.4, 16.63], [6.09, 8.32, 16.63], [7.38, 0.0, 17.35], [2.46, 4.92, 17.35], [4.57, 7.38, 17.7], [5.27, 2.46, 17.7], [0.35, 2.46, 17.7], [9.49, 7.38, 17.7], [2.46, 0.0, 18.05], [7.38, 4.92, 18.05], [1.17, 8.32, 18.76], [8.67, 3.4, 18.76], [6.09, 6.44, 18.76], [3.75, 1.52, 18.76], [1.52, 3.85, 18.87], [3.4, 5.99, 18.87], [8.32, 8.78, 18.87], [6.44, 1.07, 18.87], [5.99, 3.75, 19.22], [1.07, 1.17, 19.22], [8.78, 6.09, 19.22], [3.85, 8.67, 19.22], [7.38, 7.38, 20.16], [7.38, 2.46, 20.16], [2.46, 2.46, 20.16], [2.46, 7.38, 20.16], [4.92, 0.35, 20.16], [0.0, 4.57, 20.16], [0.0, 9.49, 20.16], [4.92, 5.27, 20.16], [8.78, 1.17, 21.1], [3.85, 3.75, 21.1], [5.99, 8.67, 21.1], [1.07, 6.09, 21.1], [3.4, 1.07, 21.45], [1.52, 8.78, 21.45], [6.44, 5.99, 21.45], [8.32, 3.85, 21.45], [3.75, 6.44, 21.55], [6.09, 1.52, 21.55], [8.67, 8.32, 21.55], [1.17, 3.4, 21.55], [2.47, 4.92, 22.25], [7.37, 0.02, 22.27], [9.49, 2.46, 22.61], [0.36, 7.4, 22.61], [5.23, 7.4, 22.61], [4.58, 2.45, 22.62], [7.35, 4.93, 22.98], [2.51, 9.78, 22.96], [6.1, 3.41, 23.69], [3.74, 8.28, 23.7], [1.19, 1.48, 23.61], [8.65, 6.44, 23.79], [6.42, 8.8, 23.75], [8.3, 1.11, 23.84], [3.39, 3.83, 23.77], [1.53, 6.0, 23.71], [1.04, 8.67, 24.09], [5.96, 6.12, 24.13], [3.9, 1.15, 24.12], [8.75, 3.77, 24.15], [2.48, 2.35, 25.01], [2.43, 7.45, 25.3], [7.27, 7.52, 24.98], [7.4, 2.54, 25.06], [0.15, 5.31, 24.91], [4.75, 9.4, 25.24], [4.81, 4.68, 25.07], [0.08, 0.31, 25.02], [3.62, 5.93, 26.01], [8.66, 8.8, 25.85], [1.1, 3.74, 25.82], [5.94, 1.15, 26.21], [6.35, 3.9, 26.36], [1.39, 1.15, 26.29], [3.26, 8.89, 26.27], [8.5, 1.69, 26.75], [0.96, 6.34, 26.4], [3.7, 3.27, 26.49], [6.18, 8.32, 26.46], [7.42, 9.73, 26.95], [2.2, 4.9, 27.09], [5.29, 2.65, 27.27], [0.47, 2.51, 27.31], [1.43, 3.72, 28.47], [1.39, 1.24, 39.15], [1.39, 3.7, 38.23], [2.62, 2.47, 36.23], [0.16, 2.47, 35.27], [1.39, 3.7, 33.35], [1.39, 1.24, 32.41], [3.85, 3.7, 29.62], [1.39, 8.62, 30.61], [6.31, 1.24, 39.15], [6.31, 3.7, 38.23], [7.54, 2.47, 36.23], [5.08, 2.47, 35.27], [6.31, 3.7, 33.35], [6.31, 1.24, 32.41], [3.85, 8.62, 29.62], [8.77, 6.16, 30.61], [8.77, 8.62, 39.15], [8.77, 1.24, 38.23], [0.16, 0.01, 36.23], [7.54, 0.01, 35.27], [8.77, 1.24, 33.35], [8.77, 8.62, 32.41], [6.31, 6.16, 29.62], [3.85, 1.24, 30.61], [1.39, 6.16, 39.15], [1.39, 8.62, 38.23], [2.62, 7.39, 36.23], [0.16, 7.39, 35.27], [1.39, 8.62, 33.35], [1.39, 6.16, 32.41], [1.39, 1.24, 29.62], [1.39, 3.7, 30.61], [3.85, 8.62, 39.15], [3.85, 1.24, 38.23], [5.08, 0.01, 36.23], [2.62, 0.01, 35.27], [3.85, 1.24, 33.35], [3.85, 8.62, 32.41], [1.39, 6.16, 29.62], [3.85, 6.16, 30.61], [6.31, 6.16, 39.15], [6.31, 8.62, 38.23], [7.54, 7.39, 36.23], [5.08, 7.39, 35.27], [6.31, 8.62, 33.35], [6.31, 6.16, 32.41], [6.31, 1.24, 29.62], [6.31, 8.62, 30.61], [8.77, 3.7, 39.15], [8.77, 6.16, 38.23], [0.16, 4.93, 36.23], [7.54, 4.93, 35.27], [8.77, 6.16, 33.35], [8.77, 3.7, 32.41], [8.77, 3.7, 29.62], [8.77, 1.24, 30.61], [3.85, 3.7, 39.15], [3.85, 6.16, 38.23], [5.08, 4.93, 36.23], [2.62, 4.93, 35.27], [3.85, 6.16, 33.35], [3.85, 3.7, 32.41], [8.77, 8.62, 29.62], [6.31, 3.7, 30.61]], "relaxed_positions_A": [[8.39, 6.14, 6.93], [4.57, 7.18, 8.12], [9.37, 7.32, 8.1], [2.41, 0.12, 8.45], [7.64, 4.93, 8.31], [1.34, 8.16, 8.64], [8.88, 3.5, 9.0], [6.15, 6.56, 8.91], [3.66, 1.53, 8.94], [3.5, 5.94, 9.03], [8.45, 8.69, 9.09], [6.58, 0.97, 9.13], [6.22, 3.91, 9.39], [1.18, 1.06, 9.55], [8.75, 6.11, 9.59], [3.91, 8.7, 9.15], [7.35, 7.49, 10.4], [7.42, 2.4, 10.1], [2.57, 2.32, 10.43], [2.43, 7.29, 10.32], [5.1, 0.45, 10.14], [9.69, 4.53, 10.49], [9.76, 9.53, 10.38], [5.03, 5.15, 10.34], [8.8, 1.18, 11.31], [3.89, 3.72, 11.28], [5.93, 8.7, 11.28], [1.1, 6.07, 11.25], [3.43, 1.04, 11.64], [1.53, 8.73, 11.56], [6.45, 6.02, 11.63], [8.31, 3.84, 11.69], [3.75, 6.43, 11.7], [6.11, 1.56, 11.71], [8.65, 8.36, 11.79], [1.2, 3.4, 11.6], [2.49, 4.91, 12.43], [7.33, 0.06, 12.44], [9.48, 2.44, 12.79], [0.35, 7.39, 12.79], [5.26, 7.39, 12.77], [4.62, 2.43, 12.79], [7.37, 4.92, 13.15], [2.47, 9.83, 13.13], [6.09, 3.4, 13.84], [3.75, 8.32, 13.84], [1.17, 1.52, 13.84], [8.67, 6.44, 13.84], [6.44, 8.78, 13.95], [8.32, 1.07, 13.95], [3.4, 3.85, 13.95], [1.52, 5.99, 13.95], [1.07, 8.67, 14.3], [5.99, 6.09, 14.3], [3.85, 1.17, 14.3], [8.78, 3.75, 14.3], [2.46, 2.46, 15.24], [2.46, 7.38, 15.24], [7.38, 7.38, 15.24], [7.38, 2.46, 15.24], [0.0, 5.27, 15.24], [4.92, 9.49, 15.24], [4.92, 4.57, 15.24], [0.0, 0.35, 15.24], [3.85, 6.09, 16.18], [8.78, 8.67, 16.18], [1.07, 3.75, 16.18], [5.99, 1.17, 16.18], [8.32, 5.99, 16.53], [6.44, 3.85, 16.53], [1.52, 1.07, 16.53], [3.4, 8.78, 16.53], [8.67, 1.52, 16.63], [1.17, 6.44, 16.63], [3.75, 3.4, 16.63], [6.09, 8.32, 16.63], [7.38, 0.0, 17.35], [2.46, 4.92, 17.35], [4.57, 7.38, 17.7], [5.27, 2.46, 17.7], [0.35, 2.46, 17.7], [9.49, 7.38, 17.7], [2.46, 0.0, 18.05], [7.38, 4.92, 18.05], [1.17, 8.32, 18.76], [8.67, 3.4, 18.76], [6.09, 6.44, 18.76], [3.75, 1.52, 18.76], [1.52, 3.85, 18.87], [3.4, 5.99, 18.87], [8.32, 8.78, 18.87], [6.44, 1.07, 18.87], [5.99, 3.75, 19.22], [1.07, 1.17, 19.22], [8.78, 6.09, 19.22], [3.85, 8.67, 19.22], [7.38, 7.38, 20.16], [7.38, 2.46, 20.16], [2.46, 2.46, 20.16], [2.46, 7.38, 20.16], [4.92, 0.35, 20.16], [0.0, 4.57, 20.16], [0.0, 9.49, 20.16], [4.92, 5.27, 20.16], [8.78, 1.17, 21.1], [3.85, 3.75, 21.1], [5.99, 8.67, 21.1], [1.07, 6.09, 21.1], [3.4, 1.07, 21.45], [1.52, 8.78, 21.45], [6.44, 5.99, 21.45], [8.32, 3.85, 21.45], [3.75, 6.44, 21.55], [6.09, 1.52, 21.55], [8.67, 8.32, 21.55], [1.17, 3.4, 21.55], [2.47, 4.92, 22.25], [7.37, 0.01, 22.26], [9.49, 2.46, 22.6], [0.36, 7.4, 22.61], [5.23, 7.4, 22.62], [4.57, 2.45, 22.61], [7.36, 4.94, 22.97], [2.49, 9.79, 22.96], [6.09, 3.42, 23.66], [3.73, 8.29, 23.72], [1.18, 1.48, 23.61], [8.65, 6.45, 23.81], [6.41, 8.8, 23.76], [8.3, 1.1, 23.79], [3.39, 3.83, 23.77], [1.52, 6.0, 23.72], [1.03, 8.67, 24.1], [5.97, 6.12, 24.13], [3.9, 1.15, 24.12], [8.75, 3.76, 24.14], [2.49, 2.36, 24.99], [2.43, 7.49, 25.28], [7.27, 7.54, 25.01], [7.37, 2.51, 25.03], [0.14, 5.3, 24.91], [4.77, 9.41, 25.26], [4.86, 4.65, 25.04], [0.01, 0.31, 25.02], [3.66, 5.95, 25.96], [8.65, 8.78, 25.89], [1.1, 3.74, 25.84], [5.98, 1.16, 26.15], [6.37, 3.88, 26.33], [1.4, 1.14, 26.29], [3.28, 8.88, 26.32], [8.58, 1.63, 26.55], [1.01, 6.33, 26.41], [3.7, 3.28, 26.46], [6.16, 8.33, 26.49], [7.4, 9.74, 27.04], [2.32, 4.93, 26.99], [5.31, 2.63, 27.29], [0.4, 2.44, 27.23], [1.45, 3.73, 28.48], [1.41, 1.25, 39.15], [1.41, 3.71, 38.24], [2.65, 2.48, 36.24], [0.18, 2.48, 35.28], [1.41, 3.71, 33.35], [1.42, 1.27, 32.44], [3.99, 3.73, 29.7], [1.42, 8.63, 30.66], [6.33, 1.25, 39.15], [6.33, 3.71, 38.24], [7.57, 2.48, 36.24], [5.11, 2.48, 35.28], [6.34, 3.71, 33.37], [6.34, 1.26, 32.41], [3.88, 8.65, 29.55], [8.8, 6.18, 30.6], [8.79, 8.63, 39.15], [8.79, 1.25, 38.24], [0.18, 0.02, 36.24], [7.57, 0.02, 35.28], [8.79, 1.25, 33.35], [8.8, 8.63, 32.4], [6.34, 6.18, 29.6], [3.86, 1.23, 30.63], [1.41, 6.17, 39.15], [1.41, 8.63, 38.24], [2.65, 7.4, 36.24], [0.18, 7.4, 35.28], [1.41, 8.63, 33.36], [1.41, 6.16, 32.43], [1.43, 1.14, 29.68], [1.42, 3.73, 30.43], [3.87, 8.63, 39.15], [3.87, 1.25, 38.24], [5.11, 0.02, 36.24], [2.64, 0.02, 35.28], [3.87, 1.26, 33.35], [3.87, 8.64, 32.41], [1.42, 6.29, 29.67], [3.89, 6.22, 30.61], [6.33, 6.17, 39.15], [6.33, 8.63, 38.24], [7.57, 7.4, 36.24], [5.11, 7.4, 35.28], [6.34, 8.64, 33.34], [6.34, 6.17, 32.42], [6.34, 1.25, 29.62], [6.31, 8.61, 30.61], [8.79, 3.71, 39.15], [8.79, 6.17, 38.24], [0.18, 4.94, 36.24], [7.57, 4.94, 35.28], [8.8, 6.17, 33.35], [8.81, 3.71, 32.43], [8.69, 3.72, 29.64], [8.81, 1.26, 30.62], [3.87, 3.71, 39.15], [3.87, 6.17, 38.24], [5.11, 4.94, 36.24], [2.64, 4.94, 35.28], [3.87, 6.17, 33.35], [3.86, 3.71, 32.44], [8.79, 8.64, 29.58], [6.36, 3.74, 30.7]], "largest_force_eV_per_A": 0.064}, "notes_on_the_results": {"warnings": ["Sc₂O₃'s bare levels, and so the dipole, are those of its partly filled plane, and may be far from a real surface's. So may the line-up, where the crystals hardly bond.", "The joined cell has rearranged, moving an atom of Nb in NbAs by 2.1 Å, and another search could end elsewhere.", "Alone, the slab of NbAs has rearranged, moving an atom of Nb by 2.1 Å, much as in the joined cell. Its bare levels are that slab's, and the work is measured against it.", "The new slab is one more start, and not a search of the face's reconstructions, and the second joined cell is one more placing. A lower joined cell would have a higher work, and could have another line-up and dipole. The comparison with measurements had each search's own bare slabs and joined cell, so it doesn't test a work that is found this way.", "The pairs of endings were ranked before this one was started again, and another could come first if it were too. The standard errors don't allow for that, or for a tie between endings."]}, "run_times": ["structure search with the learned potential PET-MAD and D3 (224 atoms): 526 s on 16 vCPUs (AMD EPYC).", "r²SCAN+rVV10 potentials and edges of a bulk crystal in our DFT code (40 atoms): 10 s on 16 vCPUs (Intel Xeon).", "HSE06 band edges of a bulk crystal in our DFT code (40 atoms): 41 s on 60 vCPUs (AMD EPYC).", "r²SCAN+rVV10 relaxation of a slab in our DFT code, 5 runs (64 to 224 atoms): 76 to 1,027 s each on 16 vCPUs (AMD EPYC, Intel Xeon).", "r²SCAN+rVV10 single point of a slab in our DFT code, 2 runs (224 atoms): 377 to 571 s each on 60 vCPUs (Intel Xeon).", "r²SCAN+rVV10 single point of a slab in our DFT code, 3 runs (64 to 160 atoms): 55 to 520 s each on 16 vCPUs (Intel Xeon).", "r²SCAN+rVV10 single point of a slab in our DFT code, 3 runs (160 to 224 atoms): 101 to 1,156 s each on 32 vCPUs (AMD EPYC, Intel Xeon).", "r²SCAN+rVV10 single point of a slab in our DFT code, 2 runs (64 atoms): 69 to 141 s each on 16 vCPUs (AMD EPYC).", "potentials and band edges of a bulk crystal in our DFT code, in r²SCAN+rVV10 (40 atoms): 7 s on 16 vCPUs (AMD EPYC).", "r²SCAN+rVV10 relaxation of a slab in our DFT code (64 atoms): 141 s on 8 vCPUs (AMD EPYC).", "search of a film's placings with the learned potential PET-MAD and D3 (224 atoms): 136 s on 16 vCPUs (AMD EPYC).", "r²SCAN+rVV10 relaxation of a slab in our DFT code (224 atoms): 388 s on 32 vCPUs (Intel Xeon).", "HSE06 band edges of Sc₂O₃, at listed points and over the zone, in our DFT code (40 atoms): 25 s on 16 vCPUs (AMD EPYC)."]}